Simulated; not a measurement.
{"formula": "Ca4P6N12S", "space_group": "I-43m", "property": "Raman spectrum", "method": {"name": "harmonic modes at Γ, from force constants, Born charges and Raman tensors by perturbation theory in r²SCAN, with Placzek's formula for a powder's areas at 532 nm and 300 K, off resonance", "program": "The DFT code, with our own scripts for the modes, their symmetries and their areas", "known_error": "In our tests on 40 insulators, half of 110 measured Raman lines were met within 1.4%, and nine in ten within 7%; the line of largest area was the one that is measured strongest in 8 of 10 crystals (whose spectra we took from memory), and no efficiency was set against a measured one."}, "notes": ["Strongest means of largest area. Widths aren't calculated, and a narrow line may stand taller.", "Only a few kinds of bond are examined in naming a mode's motion, so it may also stretch others.", "Polar modes are given at their transverse frequencies, with only the Raman area that is scattered within about 15 cm⁻¹ of those. Their longitudinal and oblique waves scatter at other frequencies, and are left out of the lines, the total and the shares.", "Stability away from Γ wasn't calculated.", "The remaining notes are on the crystal's structure and ground state.", "The gap in r²SCAN is typically 20 to 30% too narrow, by our tests."], "caution": "Some of these results are doubtful; see the notes after them.", "values": {"lines_allowed_by_symmetry": 18, "strongest_line_cm-1": 589, "strongest_line_percent_of_area": 26, "strongest_line_efficiency_1e-9_per_cm_per_sr": 37, "total_efficiency_1e-9_per_cm_per_sr": 140, "lines": [{"frequency_cm-1": 102, "symmetry": "T2", "area_percent_of_strongest": 87, "kinetic_energy_and_motion": "N 63%, Ca 28%"}, {"frequency_cm-1": 156, "symmetry": "T2", "area_percent_of_strongest": "<1", "kinetic_energy_and_motion": "Ca 42%, S 39%"}, {"frequency_cm-1": 197, "symmetry": "E", "area_percent_of_strongest": 79, "kinetic_energy_and_motion": "Ca 98%"}, {"frequency_cm-1": 199, "symmetry": "A1", "area_percent_of_strongest": 2, "kinetic_energy_and_motion": "Ca 78%, N 22%"}, {"frequency_cm-1": 251, "symmetry": "T2", "area_percent_of_strongest": 6, "kinetic_energy_and_motion": "Ca 47%, N 35%"}, {"frequency_cm-1": 277, "symmetry": "T2", "area_percent_of_strongest": 28, "kinetic_energy_and_motion": "S 49%, Ca 44%"}, {"frequency_cm-1": 359, "symmetry": "A1", "area_percent_of_strongest": 1, "kinetic_energy_and_motion": "N 80%, Ca 20%"}, {"frequency_cm-1": 408, "symmetry": "E", "area_percent_of_strongest": 19, "kinetic_energy_and_motion": "N 85%"}, {"frequency_cm-1": 409, "symmetry": "T2", "area_percent_of_strongest": 8, "kinetic_energy_and_motion": "N 88%"}, {"frequency_cm-1": 522, "symmetry": "T2", "area_percent_of_strongest": "<1", "kinetic_energy_and_motion": "N 60%, P 38%"}, {"frequency_cm-1": 554, "symmetry": "T2", "area_percent_of_strongest": 8, "kinetic_energy_and_motion": "N 70%, P 27%"}, {"frequency_cm-1": 589, "symmetry": "A1", "area_percent_of_strongest": 100, "kinetic_energy_and_motion": "N 98%"}, {"frequency_cm-1": 614, "symmetry": "E", "area_percent_of_strongest": 16, "kinetic_energy_and_motion": "N 97%"}, {"frequency_cm-1": 660, "symmetry": "E", "area_percent_of_strongest": 9, "kinetic_energy_and_motion": "P 75%, N 25%"}, {"frequency_cm-1": 771, "symmetry": "T2", "area_percent_of_strongest": 10, "kinetic_energy_and_motion": "P 78%, N 22%"}, {"frequency_cm-1": 818, "symmetry": "T2", "area_percent_of_strongest": 5, "kinetic_energy_and_motion": "P 67%, N 33%; stretches P–N"}, {"frequency_cm-1": 1078, "symmetry": "T2", "area_percent_of_strongest": "<1", "kinetic_energy_and_motion": "N 84%, P 16%; stretches P–N"}, {"frequency_cm-1": 1224, "symmetry": "E", "area_percent_of_strongest": 3, "kinetic_energy_and_motion": "N 91%; stretches P–N"}], "optical_modes_by_where_symmetry_allows_them": {"Raman": "3A1 + 5E", "Raman and infrared": "10T2", "neither Raman nor infrared": "2A2 + 7T1"}, "mean_electronic_permittivity": 3.78}, "structure": {"cell": {"a": 8.662}, "sites": [["Ca", "8c", 0.1802, 0.1802, 0.1802], ["P", "12d", 0.25, 0.5, 0], ["N", "24g", 0.1503, 0.1503, 0.4497], ["S", "2a", 0, 0, 0]], "relaxed_in": "r²SCAN", "starting_structure": "a guess, made by putting other elements into another crystal's structure, and relaxing or resizing it with learned potentials"}, "ground_state": {"method": "r²SCAN", "program": "dft", "energy_above_hull_meV_per_atom": 1, "magnetic_order": "none"}, "notes_on_the_results": {"notes": ["The line at 102 cm⁻¹ is 87% as strong as the strongest, so a small error could make them change places.", "In the vibration at 589 cm⁻¹, with the largest move of an atom taken as 0.1 Å, the first-order changes of length include +0.03 Å for P–N (1.62 Å long) and −0.08 Å for Ca–N (2.36 Å long)."]}, "run_times": {"this_property": ["r²SCAN DFPT Γ-point phonons, permittivity and Born charges with their ground state (23 atoms, 3×3×3 k-mesh, further k-points of its own for the field's response): 29 s on 16 vCPUs (AMD EPYC).", "r²SCAN DFPT Raman tensors and χ⁽²⁾ with their ground state (23 atoms, 2×2×2 k-mesh, 3×3×3 k-mesh for the density and further k-points of its own for the field's response): 75 s on 16 vCPUs (Intel Xeon).", "Together these used 28 vCPU-minutes."]}}